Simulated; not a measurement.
{"formula": "Fr2NaGaCl6", "space_group": "Fm-3m", "property": "orbital make-up of the electronic states", "method": {"name": "r²SCAN+rVV10, with Löwdin's projections of the states", "program": "our DFT code", "known_error": "In our tests on 61 crystals, our DFT code and VASP agreed within 0.05 eV on a centre and 1 point on a share nine times in ten, but another choice of orbitals often changes a share by 10 to 60% of itself, and typically moves a centre by 0.1 eV, or by 0.3 for an early metal's d and 0.7 for a metal's p."}, "notes": ["Our DFT code projects the states on free atoms' orbitals, made orthogonal by Löwdin's method, and our own script averages over energy, so counts and shares are approximate.", "A shell's centre is the mean energy of the middle 80% of its filled states, over all its element's atoms, and its marks are the means around their 10% and 90% points. Its count includes its share of the bonds, so a formally empty shell has one too.", "Energies are from the valence-band top, and states are counted down to −17 eV. A shell may have gaps between its marks, so its centre is a mean and needn't be a level. Weight in a distant band can pull a mark far out, and the centre too.", "The shares of the highest filled and the lowest empty state are means over any states that are degenerate with them. Those within 0.3 eV can differ, since a flatter band nearby can outweigh that state.", "The rest of the states lies in shells that aren't named, such as most elements' outer s, or in no orbital, as between the atoms. Most metals' empty p shells aren't projected on, so their neighbours' counts and shares take in part of that weight.", "The values leave out spin–orbit coupling.", "The remaining notes are on the crystal's structure and ground state.", "Nearly all the compounds of Fr from which the hull is built are copies of like elements' compounds, so a missing competing phase is likelier than usual.", "The gap of a halide in r²SCAN+rVV10 is typically 25 to 35% too narrow, by our tests."], "structure": {"cell": {"a": 10.334}, "sites": [["Fr", "8c", 0.25, 0.25, 0.25], ["Na", "4a", 0, 0, 0], ["Ga", "4b", 0.5, 0.5, 0.5], ["Cl", "24e", 0.2692, 0, 0]], "relaxed_in": "r²SCAN+rVV10", "starting_structure": "a guess, made by putting other elements into another crystal's structure, with its cell estimated from like compounds, by learned potentials and a fit to DFT's volumes"}, "values": {"filled_shells": {"Ga 4s": {"electrons_per_atom": 0.9, "centre_eV": -6.97, "lower_mark_eV": -14.3, "upper_mark_eV": -5.2}, "Ga 4p": {"electrons_per_atom": 1.5, "centre_eV": null, "lower_mark_eV": null, "upper_mark_eV": -2.6}, "Cl 3p": {"electrons_per_atom": 5.6, "centre_eV": -1.15, "lower_mark_eV": -3.4, "upper_mark_eV": -0.2}}, "shares_within_0.3_eV_of_the_valence_band_top_percent": {"Cl 3p": 98, "the rest": 2}, "shares_within_0.3_eV_of_the_conduction_band_bottom_percent": {"Ga 4s": 44, "Cl 3p": 26, "the rest": 30}, "shares_of_the_highest_filled_state_percent": {"Cl 3p": 100}, "shares_of_the_lowest_empty_state_percent": {"Ga 4s": 44, "Cl 3p": 22, "the rest": 34}}, "ground_state": {"method": "r²SCAN+rVV10", "program": "our DFT code", "energy_above_hull_meV_per_atom": 10, "magnetic_order": "none"}, "notes_on_the_results": {"notes": ["Part of Ga 4p lies far down, among the s bands, which pull its lower mark down to −13.6 eV, and can pull its centre too, which comes out at −7.38 eV, so neither is given as a value."]}, "run_times": {"this_property": ["Our DFT code, r²SCAN+rVV10 single point with density of states (10 atoms, 5×5×5 k-mesh, 10×10×10 k-mesh for the density of states): 22 s on 16 vCPUs (Intel Xeon)."]}}